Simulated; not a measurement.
{"property": "segregation of a dopant, solute or vacancy to a planar fault", "host": "ZnO", "host_structure": "wurtzite", "fault": "I1 stacking fault on (0 0 0 1)", "guest": "Mn on a site of Zn, neutral", "series": ["Guests on sites of Zn at the I1 stacking fault on (0 0 0 1) in wurtzite ZnO"], "definition": "A segregation energy is that of the cell with the guest at a site, less that with it at the reference, 11.4 Å from the fault's middle. A negative one means that the fault binds the guest. The record is for this charge alone, which needn't be the stable one.", "method": "r²SCAN, with plane waves and PAW, in a fixed periodic cell of 216 sites, in which the faults lie 23 Å apart and the guest 11.2 Å from its images. The learned potential PET-MAD, which knows no charge, relaxed 24 starts, with the guest or its neighbours pushed off each site. r²SCAN relaxed every atom, from each ideal site, shaken and without symmetry. The plane waves faded out smoothly about a cutoff of 540 eV, with Gaussian smearing of 0.01 eV, and energies are taken to zero width. The k-mesh was 2×2×1, shifted off Γ. The DFT code's search for lower electronic states ran on each final structure, and included magnetic ones. HSE06 and PBEsol repeated the main sites as single points on r²SCAN's structures, at 510 and 510 eV. The structures were scaled by 0.999 for PBEsol, which brings the pure host to that functional's own volume. There is no spin–orbit coupling, and no vibration or temperature. Neighbours are listed out to 2.40 Å, or to 1.22 times the nearest one's distance if that is more.", "known_errors": "No segregation energy has been checked against a measurement. Wider or longer cells moved ten guests' energies by 0.003 eV (3%) on average, and at most by 0.019. A search with about three times the starts, and harder shakes, changed one of 32 cases drawn at random by over 0.01 eV: an interstitial H, by 0.08. None of those guests had a lone pair.", "segregation_energy_on_the_site_nearest_the_fault's_middle_eV": {"r2SCAN": -0.016, "HSE06": -0.015, "PBEsol": -0.017}, "agreement": "The methods agree on the sign. They span 0.002, or 13% of their mean size.", "sites": [{"height_ang": -0.99, "segregation_energy_eV": {"r2SCAN": -0.016, "HSE06": -0.015, "PBEsol": -0.017}, "r2SCAN": {"without_the_guest": {"stacking": "cubic", "neighbours_ang": "3 O at 1.971, 1 O at 1.983", "bader_charge_e": 1.29}, "neighbours_ang": "3 O at 2.032, 1 O at 2.042", "move_off_the_site_ang": 0.0, "bader_charge_e": 1.43, "moment_muB": 4.46, "gap_on_a_mesh_that_misses_the_band_edges_eV": 0.99}}, {"height_ang": 1.62, "segregation_energy_eV": {"r2SCAN": -0.009, "HSE06": -0.004, "PBEsol": -0.014}, "r2SCAN": {"without_the_guest": {"stacking": "hexagonal", "neighbours_ang": "3 O at 1.971, 1 O at 1.978", "bader_charge_e": 1.28}, "neighbours_ang": "3 O at 2.030, 1 O at 2.041", "move_off_the_site_ang": 0.01, "bader_charge_e": 1.43, "moment_muB": 4.46, "gap_on_a_mesh_that_misses_the_band_edges_eV": 1.03}}, {"height_ang": -3.6, "segregation_energy_eV": {"r2SCAN": 0.001}, "r2SCAN": {"without_the_guest": {"stacking": "hexagonal", "neighbours_ang": "3 O at 1.971, 1 O at 1.978", "bader_charge_e": 1.29}, "neighbours_ang": "3 O at 2.032, 1 O at 2.038", "move_off_the_site_ang": 0.0, "bader_charge_e": 1.43, "moment_muB": 4.47, "gap_on_a_mesh_that_misses_the_band_edges_eV": 0.96}}, {"height_ang": 4.23, "segregation_energy_eV": {"r2SCAN": 0.0}, "r2SCAN": {"without_the_guest": {"stacking": "hexagonal", "neighbours_ang": "3 O at 1.971, 1 O at 1.978", "bader_charge_e": 1.29}, "neighbours_ang": "3 O at 2.032, 1 O at 2.039", "move_off_the_site_ang": 0.0, "bader_charge_e": 1.43, "moment_muB": 4.47, "gap_on_a_mesh_that_misses_the_band_edges_eV": 1.03}}, {"height_ang": 9.44, "segregation_energy_eV": {"r2SCAN": 0.0}, "r2SCAN": {"without_the_guest": {"stacking": "hexagonal", "neighbours_ang": "3 O at 1.971, 1 O at 1.978", "bader_charge_e": 1.29}, "neighbours_ang": "3 O at 2.032, 1 O at 2.039", "move_off_the_site_ang": 0.0, "bader_charge_e": 1.43, "moment_muB": 4.47, "gap_on_a_mesh_that_misses_the_band_edges_eV": 1.0}}, {"height_ang": -11.42, "role": "the reference", "stands_at_eV": 0.0, "r2SCAN": {"without_the_guest": {"stacking": "hexagonal", "neighbours_ang": "3 O at 1.971, 1 O at 1.978", "bader_charge_e": 1.29}, "neighbours_ang": "3 O at 2.032, 1 O at 2.039", "move_off_the_site_ang": 0.0, "bader_charge_e": 1.43, "moment_muB": 4.47, "gap_on_a_mesh_that_misses_the_band_edges_eV": 1.0}}], "change_in_the_fault's_energy_for_each_percent_of_those_sites_mJ_per_m2": {"about": "It's an estimate for dilute guests spread at random, with no segregation. One part sums the energies on the 4 atomic planes of Zn nearest the fault, and is uncertain by about 0.4, from the reference alone. The other is from the clean fault's energies in the DFT code under biaxial strains of ±2%, as each per cent changes the lattice by +0.038%, taken as alike along all axes.", "r2SCAN": -0.1, "its_parts": {"from_the_sites": -0.4, "from_the_lattice": 0.3}}, "relaxation_volume_at_the_reference_from_the_cell's_pressure_r2SCAN_ang3": 2.7, "clean_fault_r2SCAN": {"energy_mJ_per_m2": 34.0, "expansion_along_the_normal_ang": 0.012, "volume_for_each_site_ang3": 11.82}, "perfect_crystal_r2SCAN": {"space_group": "P6_3mc (186)", "unstrained_cell_to_which_the_indices_refer": {"a_ang": 3.236, "b_ang": 3.236, "c_ang": 5.212, "alpha": 90.0, "beta": 90.0, "gamma": 120.0}, "bulk_modulus_at_fixed_shape_and_sites_GPa": 150, "unstrained_gap_eV": 1.26}, "structures_r2SCAN": {"about": "The atoms are those nearest the guest, in Å from it, with z along the fault's normal.", "cell_ang": [[9.707, -5.604, 0.0], [0.0, 11.208, 0.0], [-1.618, 0.934, 23.465]], "at_a_height_of_-0.99_ang": ["Mn 0.000 0.000 0.000", "O 1.666 -0.962 -0.655", "O 0.000 1.924 -0.655", "O -1.667 -0.962 -0.654", "O 0.000 0.000 2.042", "Zn 0.000 -1.880 2.624", "Zn 1.627 0.940 2.624", "Zn -1.628 0.940 2.624", "Zn 1.628 -0.941 -2.627", "Zn -1.629 -0.941 -2.627", "Zn 0.000 1.881 -2.627", "O 0.000 0.000 -3.232", "Zn 1.626 2.817 -0.005", "Zn 3.252 0.000 -0.005", "Zn 1.626 -2.817 -0.005", "Zn -1.626 2.817 -0.005", "Zn -1.627 -2.817 -0.005", "Zn -3.253 0.000 -0.005"], "at_the_reference": ["Mn 0.000 0.000 0.000", "O -1.668 -0.963 -0.649", "O 1.668 -0.963 -0.649", "O 0.000 1.926 -0.649", "O 0.000 0.000 2.039", "O 0.000 0.000 -3.225", "Zn -1.629 -0.941 -2.621", "Zn 1.629 -0.941 -2.621", "Zn 0.000 1.881 -2.621", "Zn -1.627 -0.939 2.626", "Zn 1.626 -0.939 2.626", "Zn 0.000 1.878 2.626", "Zn 1.624 2.818 0.002", "Zn 3.252 -0.002 0.002", "Zn -1.628 -2.816 0.002", "Zn 1.628 -2.816 0.002", "Zn -1.625 2.818 0.002", "Zn -3.253 -0.002 0.002"]}, "run_times": ["r²SCAN relaxation of the perfect crystal, in the DFT code (4 atoms): 13 s on 8 vCPUs (AMD EPYC).", "r²SCAN relaxation of a fault, with single points of it and of the perfect crystal, in the DFT code (18 atoms): 54 s on 16 vCPUs (AMD EPYC).", "a search of a guest's sites and forms on the learned potential PET-MAD (216 atoms): 92 s on 16 vCPUs (AMD EPYC).", "r²SCAN runs of the wide cell without a guest, in the DFT code, 2 runs (216 atoms): 24 to 176 s each on 16 vCPUs (AMD EPYC).", "r²SCAN relaxation and single point of a guest at one site, in the DFT code, 6 runs (216 atoms): 1,081 to 3,323 s each on 16 vCPUs (Intel Xeon).", "HSE06 single points on r²SCAN's structures, in the DFT code (216 atoms): 126 s on one H100.", "PBEsol search for the perfect crystal's volume, in the DFT code (4 atoms): 4 s on 8 vCPUs (AMD EPYC).", "PBEsol single points on r²SCAN's structures, in the DFT code, 3 runs (216 atoms): 535 to 577 s each on 16 vCPUs (AMD EPYC 9755, Intel Xeon)."]}